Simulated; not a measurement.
{"material": "P2₁3 RhSi(110) on Pnma LaYO₃(100)", "family": "metals on semiconductors and insulators", "design": {"substrate": "LaYO3", "film": "RhSi", "fit": 1}, "method": "One abrupt interface between two stoichiometric slabs in vacuum, at 0 K, with the film strained to the substrate. Indices are on the axes of each space group's standard setting. Each crystal was relaxed beforehand in r²SCAN+rVV10 in VASP. The learned potential PET-MAD ranked its faces and endings, and with D3 chose the arrangement, and but for magnetic metals and some other magnets set the film's thinning and inner displacements and each slab's far face, which DFT holds as they are. r²SCAN+rVV10 in our DFT code (PAW, 480 eV, dipole correction) relaxed up to 6 Å on each side of the interface, and the same atoms of each slab alone, for up to three pairs of endings. The values are those of the pair with the highest work of separation less the cost of its two cuts, which is the potential's less what the bare slabs gain in DFT. Band edges are those of the unstrained bulk crystals in HSE06, plus any spin–orbit shift from r²SCAN in VASP, lined up by the atoms' potentials in each slab's middle, and followed to the interface along any field there.", "check_against_measurements": {"summary": "The barriers were compared with published measurements on 249 pairs, whatever face was measured and with a pair's two barriers related by its measured gap, and were 0.45 eV off for electrons and 0.53 for holes (root mean square), with the largest misses on wide gaps. Their differences between two substrates under one metal beat predicting none, though for electrons only narrowly without the gaps of over 5 eV, but those between two metals on one substrate didn't: they were 0.44 eV off against 0.38, though 70% of those measured at 0.2 eV or more had the right sign. The works were compared with those of 62 pairs, mostly from liquid drops on ceramics or glass and then raised by 28% (the median by which the solid metals' calculated surface energies exceed their liquids' measured surface tensions), and were 0.76 J/m² too high on average, most of all on nitrides, SiC and diamond, and their differences were worse than predicting none (1.04 against 0.54 J/m²). The dipole is unchecked. Where two metals' barriers were calculated to differ by 0.65 eV or more, the measured difference was typically a third of that, so a ranking of metals is the calculation's, and may not hold in real contacts. The 25 electron barriers that were calculated at 0.6 eV or less, with 1.5 eV or more for holes, were 0.5 eV too low on average. About a fifth of the library was added after this comparison: most of its magnets, ordered alloys and semimetals, every crystal of over 24 atoms, and those with Pr, Nd or a noble gas. Eleven electron barriers with those metals, seven of them Cr's, were then 0.77 eV off, or 0.43 without Cr on BN, which was 2.2 eV too low. Three more were stopped unfinished.", "properties": {"electron barrier": {"bar": "missed, with an error in a change of substrate of 0.63 eV, against a bar of 0.40 and 1.31 for predicting no change", "least_change_taken_as_resolved": "0.65 eV"}, "hole barrier": {"bar": "missed, with an error in a change of substrate of 0.80 eV, against a bar of 0.40 and 1.71 for predicting no change", "least_change_taken_as_resolved": "0.8 eV"}}, "failed": {"a barrier's change between two metals on one substrate": "an error of 0.44 eV, against a bar of 0.40 and 0.38 for predicting no change", "work of separation": "an error in a change of 1.04 J/m², against a bar of 0.45 and 0.54 for predicting no change"}}, "known_limit": "Against measurements of liquid metals on crystals with a gap, this method's works of separation did worse than predicting no change. They are those of ideal, clean faces, and can be many times the measured ones, above all on diamond, SiC and nitrides.", "warnings": ["Nothing tests how far the two crystals would react in time, or whether this interface could be grown. Other faces, endings or oxygen contents can give very different values."], "substrate": {"formula": "LaYO3", "space_group": "Pnma", "lattice_lengths_A": [6.075, 8.487, 5.868], "face": "(100)", "cells_in_the_ending": 1, "outer_planes_before_relaxing": "O₂, LaO at 0.8 Å, Y₂ at 1.2 Å, LaO at 1.5 Å", "on_the_relaxed_bare_face": "each element's outermost atom lies at a depth of 0.0 Å for O, 0.6 Å for La and 0.8 Å for Y", "hse06_gap_eV": 6.36, "r2scan_rvv10_gap_without_spin_orbit_coupling_eV": 4.99, "spin_orbit_coupling_included": true, "bare_ionisation_energy_eV": 6.52, "bare_electron_affinity_eV": 0.17}, "film": {"formula": "RhSi", "space_group": "P2_13", "lattice_lengths_A": [4.678, 4.678, 4.678], "face": "(110)", "cells_in_the_ending": 1, "outer_planes_before_relaxing": "Si, RhSi at 0.6 Å, Rh at 1.2 Å, Rh at 1.6 Å", "on_the_relaxed_bare_face": "each element's outermost atom lies at a depth of 0.0 Å for Si and 0.6 Å for Rh", "note": "The lattice lengths are the unstrained crystal's, and the bare levels the strained film's.", "bare_work_function_eV": 5.21}, "fit": "3 cells of RhSi(110) on 2 of LaYO₃(100), with [1-11] along [010], in 99.6 Å² and 216 atoms; the film is strained by +4.8% and +2.4% in the plane and −1.4% along its normal", "values": {"electron_barrier_eV": 2.52, "hole_barrier_eV": 3.83, "work_of_separation_J_per_m2": 1.61, "shortest_distance_across_A": 1.69, "interface_dipole_eV": 2.51}, "standard_errors": {}, "definitions": {"electron_barrier_eV": "The substrate's conduction edge less the Fermi level.", "hole_barrier_eV": "The Fermi level less the substrate's valence edge.", "work_of_separation_J_per_m2": "The energy to part the interface into two relaxed slabs, with the film still strained.", "shortest_distance_across_A": "The shortest distance between an atom of the substrate and one of the film.", "interface_dipole_eV": "How far joining raises the film's levels against the substrate's, from where a common vacuum level puts them."}, "search": ["the learned potential PET-MAD, with D3's dispersion, relaxed 32 placings, and has a work of separation of 1.74 J/m² for this one", "LaYO₃ ends, before relaxing and in one cell of its face, in O₂, LaO at 0.8 Å, Y₂ at 1.2 Å, LaO at 1.5 Å", "RhSi ends, before relaxing and in one cell of its face, in Si, RhSi at 0.6 Å, Rh at 1.2 Å, Rh at 1.6 Å", "RhSi is chiral, and the search may have laid it in either hand"], "other_endings": [], "bonding": "shortest distance across 1.69 Å (Si–O, the film's atom first); contacts within 1.17 times their covalent radii and 0.7 Å of both atoms' shortest: Si–O 4.0 per nm² at 1.69–1.74 Å, Rh–O 1.0 per nm² at 2.37 Å, Rh–Y 6.0 per nm² at 3.00–3.87 Å, Rh–La 4.0 per nm² at 3.15–3.79 Å, Si–Y 1.0 per nm² at 3.32 Å", "structure": {"cell_A": [[0.0, 8.487, 0.0], [-11.735, 0.0, 0.0], [0.0, 0.0, 44.8]], "symbols": "O O O La Y Y La O O O O O O La Y Y La O O O O O O La Y Y La O O O O O O La Y Y La O O O O O O La Y Y La O O O O O O La Y Y La O O O O O O La Y Y La O O O O O O La Y Y La O O O O O O La Y Y La O O O O O O La Y Y La O O O O O O La Y Y La O O O O O O La Y Y La O O O Si Rh Si Rh Rh Rh Si Si Si Rh Si Rh Rh Rh Si Si Si Rh Si Rh Rh Rh Si Si Si Rh Si Rh Rh Rh Si Si Si Rh Si Rh Rh Rh Si Si Si Rh Si Rh Rh Rh Si Si Si Rh Si Rh Rh Rh Si Si Si Rh Si Rh Rh Rh Si Si Si Rh Si Rh Rh Rh Si Si Si Rh Si Rh Rh Rh Si Si Si Rh Si Rh Rh Rh Si Si Si Rh Si Rh Rh Rh Si Si", "substrate_atoms": 120, "positions_from_the_learned_potential_A": [[-0.75, 4.11, 7.18], [-0.75, 0.13, 7.17], [-3.59, 2.12, 7.64], [-5.92, 6.36, 7.83], [-2.77, 0.1, 8.04], [-2.77, 4.14, 8.04], [-11.67, 2.12, 8.13], [-2.29, 6.36, 8.25], [-4.6, 4.88, 9.2], [-4.6, 7.86, 9.2], [-1.86, 3.69, 9.91], [-1.86, 0.55, 9.91], [-5.1, 2.12, 10.59], [-3.07, 6.37, 10.67], [-5.84, 0.01, 10.99], [-5.84, 4.23, 10.99], [-2.85, 2.12, 11.35], [-0.72, 6.37, 11.29], [-4.06, 4.83, 12.19], [-4.06, 7.9, 12.19], [-1.13, 3.66, 12.87], [-1.13, 0.59, 12.87], [-3.7, 2.12, 13.69], [-5.77, 6.37, 13.75], [-2.93, 0.0, 14.05], [-2.93, 4.24, 14.05], [-0.09, 2.12, 14.36], [-2.17, 6.37, 14.42], [-4.74, 4.83, 15.23], [-4.74, 7.9, 15.23], [-1.81, 3.66, 15.91], [-1.81, 0.59, 15.91], [-5.1, 2.12, 16.73], [-3.03, 6.37, 16.79], [-5.87, 0.0, 17.09], [-5.87, 4.24, 17.09], [-2.84, 2.12, 17.39], [-0.76, 6.37, 17.45], [-4.06, 4.83, 18.27], [-4.06, 7.9, 18.27], [-1.13, 3.66, 18.95], [-1.13, 0.59, 18.95], [-3.62, 2.13, 19.77], [-5.79, 6.41, 19.87], [-2.9, 0.01, 20.13], [-2.92, 4.23, 20.09], [-0.08, 2.18, 20.41], [-2.16, 6.37, 20.56], [-4.68, 4.87, 21.32], [-4.67, 7.89, 21.35], [-1.92, 3.87, 22.18], [-1.66, 0.66, 21.94], [-4.98, 2.11, 22.66], [-3.15, 6.21, 22.75], [-5.77, 0.09, 23.26], [-5.92, 4.26, 23.03], [-2.81, 2.09, 23.44], [-0.81, 6.41, 23.63], [-4.05, 4.16, 24.35], [-3.6, 8.21, 23.98], [-6.62, 4.11, 7.18], [-6.62, 0.13, 7.17], [-9.45, 2.12, 7.64], [-0.05, 6.36, 7.83], [-8.63, 0.1, 8.04], [-8.63, 4.14, 8.04], [-5.81, 2.12, 8.13], [-8.16, 6.36, 8.25], [-10.47, 4.88, 9.2], [-10.47, 7.86, 9.2], [-7.73, 3.69, 9.91], [-7.73, 0.55, 9.91], [-10.96, 2.12, 10.59], [-8.94, 6.37, 10.67], [-11.71, 0.01, 10.99], [-11.7, 4.23, 10.99], [-8.71, 2.12, 11.35], [-6.59, 6.37, 11.29], [-9.93, 4.83, 12.19], [-9.93, 7.9, 12.19], [-6.99, 3.66, 12.87], [-6.99, 0.59, 12.87], [-9.56, 2.12, 13.69], [-11.64, 6.37, 13.75], [-8.8, 0.0, 14.05], [-8.8, 4.24, 14.05], [-5.96, 2.12, 14.36], [-8.04, 6.37, 14.42], [-10.61, 4.83, 15.23], [-10.61, 7.9, 15.23], [-7.68, 3.66, 15.91], [-7.68, 0.59, 15.91], [-10.97, 2.12, 16.73], [-8.89, 6.37, 16.79], [0.0, 0.0, 17.09], [0.0, 4.24, 17.09], [-8.71, 2.12, 17.39], [-6.63, 6.37, 17.45], [-9.93, 4.83, 18.27], [-9.93, 7.9, 18.27], [-6.99, 3.66, 18.95], [-6.99, 0.59, 18.95], [-9.52, 2.1, 19.89], [-11.64, 6.35, 19.81], [-8.79, 8.47, 20.15], [-8.81, 4.27, 20.11], [-5.95, 2.09, 20.39], [-8.08, 6.35, 20.56], [-10.9, 4.57, 21.07], [-10.54, 7.79, 21.47], [-7.46, 3.54, 21.76], [-7.55, 0.57, 21.99], [-11.18, 2.17, 22.8], [-8.62, 6.57, 23.0], [-11.68, 0.05, 23.19], [-11.64, 4.3, 23.18], [-8.85, 2.34, 23.19], [-6.34, 6.4, 23.12], [-9.53, 4.59, 23.53], [-9.56, 0.09, 24.12], [-9.59, 6.2, 37.63], [-3.34, 1.44, 37.09], [-1.05, 0.49, 36.95], [-10.54, 1.42, 36.37], [-11.39, 7.1, 36.29], [-1.26, 2.61, 35.48], [-9.07, 8.08, 35.81], [-2.92, 0.52, 34.97], [-11.63, 0.43, 34.53], [-1.25, 6.9, 33.92], [-10.72, 6.16, 33.93], [-8.53, 6.9, 33.13], [-1.7, 1.26, 33.05], [-10.99, 8.29, 32.32], [-10.99, 2.26, 32.32], [-0.88, 6.05, 31.73], [-9.7, 6.08, 31.27], [-3.21, 1.26, 30.68], [-0.94, 0.43, 30.68], [-10.5, 1.26, 29.91], [-11.48, 6.94, 29.89], [-1.21, 2.69, 29.01], [-9.02, 7.88, 29.07], [-2.84, 0.43, 28.46], [-11.72, 0.37, 28.09], [-1.24, 6.9, 27.56], [-10.66, 5.96, 27.15], [-8.41, 6.85, 26.73], [-1.68, 1.18, 26.54], [-10.95, 8.13, 26.02], [-11.15, 2.14, 26.06], [-0.9, 6.24, 25.34], [-5.67, 0.54, 37.63], [-11.16, 4.27, 37.09], [-8.87, 3.32, 36.95], [-6.63, 4.25, 36.37], [-7.48, 1.45, 36.29], [-9.08, 5.44, 35.48], [-5.16, 2.42, 35.81], [-10.74, 3.34, 34.97], [-7.72, 3.26, 34.53], [-9.07, 1.25, 33.92], [-6.81, 0.5, 33.93], [-4.62, 1.24, 33.13], [-9.52, 4.09, 33.05], [-7.08, 2.63, 32.32], [-7.08, 5.09, 32.32], [-8.7, 0.4, 31.73], [-5.79, 0.42, 31.27], [-11.03, 4.09, 30.68], [-8.76, 3.26, 30.68], [-6.6, 4.07, 29.96], [-7.57, 1.27, 29.87], [-9.09, 5.43, 29.06], [-5.09, 2.25, 29.14], [-10.65, 3.26, 28.47], [-7.75, 3.21, 28.03], [-9.04, 1.2, 27.49], [-6.7, 0.37, 27.34], [-4.5, 1.3, 26.72], [-9.5, 3.94, 26.56], [-7.04, 2.42, 25.8], [-7.13, 4.93, 26.03], [-8.44, 0.29, 25.42], [-1.76, 3.37, 37.63], [-7.25, 7.1, 37.09], [-4.96, 6.15, 36.95], [-2.72, 7.08, 36.37], [-3.57, 4.28, 36.29], [-5.17, 8.27, 35.48], [-1.25, 5.25, 35.81], [-6.83, 6.17, 34.97], [-3.81, 6.09, 34.53], [-5.16, 4.07, 33.92], [-2.9, 3.33, 33.93], [-0.71, 4.07, 33.13], [-5.61, 6.92, 33.05], [-3.17, 5.46, 32.32], [-3.16, 7.92, 32.32], [-4.79, 3.23, 31.73], [-1.88, 3.25, 31.27], [-7.12, 6.92, 30.68], [-4.85, 6.09, 30.68], [-2.66, 6.92, 29.96], [-3.66, 4.11, 29.88], [-5.11, 8.31, 29.09], [-1.18, 5.09, 29.08], [-6.78, 6.04, 28.49], [-3.85, 6.12, 28.09], [-5.22, 4.11, 27.58], [-2.81, 3.24, 27.24], [-0.64, 4.15, 26.52], [-5.58, 6.85, 26.64], [-3.11, 5.52, 25.98], [-3.39, 7.95, 25.65], [-4.86, 3.25, 25.54]], "relaxed_positions_A": [[-0.75, 4.11, 7.18], [-0.75, 0.13, 7.17], [-3.59, 2.12, 7.64], [-5.92, 6.36, 7.83], [-2.77, 0.1, 8.04], [-2.77, 4.14, 8.04], [-11.67, 2.12, 8.13], [-2.29, 6.36, 8.25], [-4.6, 4.88, 9.2], [-4.6, 7.86, 9.2], [-1.86, 3.69, 9.91], [-1.86, 0.55, 9.91], [-5.1, 2.12, 10.59], [-3.07, 6.37, 10.67], [-5.84, 0.01, 10.99], [-5.84, 4.23, 10.99], [-2.85, 2.12, 11.35], [-0.72, 6.37, 11.29], [-4.06, 4.83, 12.19], [-4.06, 7.9, 12.19], [-1.13, 3.66, 12.87], [-1.13, 0.59, 12.87], [-3.7, 2.12, 13.69], [-5.77, 6.37, 13.75], [-2.93, 0.0, 14.05], [-2.93, 4.24, 14.05], [-0.09, 2.12, 14.36], [-2.17, 6.37, 14.42], [-4.74, 4.83, 15.23], [-4.74, 7.9, 15.23], [-1.81, 3.66, 15.91], [-1.81, 0.59, 15.91], [-5.1, 2.12, 16.73], [-3.03, 6.37, 16.79], [-5.87, 0.0, 17.09], [-5.87, 4.24, 17.09], [-2.84, 2.12, 17.39], [-0.76, 6.37, 17.45], [-4.06, 4.83, 18.27], [-4.06, 7.9, 18.27], [-1.13, 3.66, 18.95], [-1.13, 0.59, 18.95], [-3.6, 2.14, 19.77], [-5.81, 6.43, 19.92], [-2.89, 0.01, 20.15], [-2.91, 4.24, 20.1], [-0.08, 2.18, 20.43], [-2.14, 6.37, 20.57], [-4.66, 4.86, 21.32], [-4.68, 7.95, 21.33], [-1.92, 3.9, 22.19], [-1.64, 0.66, 21.94], [-5.0, 2.11, 22.65], [-3.11, 6.18, 22.79], [-5.77, 0.08, 23.28], [-5.9, 4.28, 23.02], [-2.83, 2.09, 23.43], [-0.75, 6.41, 23.68], [-4.1, 4.09, 24.37], [-3.59, 8.21, 23.97], [-6.62, 4.11, 7.18], [-6.62, 0.13, 7.17], [-9.45, 2.12, 7.64], [-0.05, 6.36, 7.83], [-8.63, 0.1, 8.04], [-8.63, 4.14, 8.04], [-5.81, 2.12, 8.13], [-8.16, 6.36, 8.25], [-10.47, 4.88, 9.2], [-10.47, 7.86, 9.2], [-7.73, 3.69, 9.91], [-7.73, 0.55, 9.91], [-10.96, 2.12, 10.59], [-8.94, 6.37, 10.67], [-11.71, 0.01, 10.99], [-11.7, 4.23, 10.99], [-8.71, 2.12, 11.35], [-6.59, 6.37, 11.29], [-9.93, 4.83, 12.19], [-9.93, 7.9, 12.19], [-6.99, 3.66, 12.87], [-6.99, 0.59, 12.87], [-9.56, 2.12, 13.69], [-11.64, 6.37, 13.75], [-8.8, 0.0, 14.05], [-8.8, 4.24, 14.05], [-5.96, 2.12, 14.36], [-8.04, 6.37, 14.42], [-10.61, 4.83, 15.23], [-10.61, 7.9, 15.23], [-7.68, 3.66, 15.91], [-7.68, 0.59, 15.91], [-10.97, 2.12, 16.73], [-8.89, 6.37, 16.79], [0.0, 0.0, 17.09], [0.0, 4.24, 17.09], [-8.71, 2.12, 17.39], [-6.63, 6.37, 17.45], [-9.93, 4.83, 18.27], [-9.93, 7.9, 18.27], [-6.99, 3.66, 18.95], [-6.99, 0.59, 18.95], [-9.54, 2.1, 19.85], [-11.62, 6.36, 19.81], [-8.79, 8.49, 20.16], [-8.81, 4.26, 20.12], [-5.93, 2.08, 20.4], [-8.11, 6.36, 20.51], [-10.88, 4.58, 21.08], [-10.56, 7.84, 21.45], [-7.46, 3.57, 21.75], [-7.52, 0.58, 21.96], [-11.18, 2.18, 22.83], [-8.64, 6.55, 22.98], [-11.66, 0.05, 23.2], [-11.63, 4.31, 23.19], [-8.82, 2.36, 23.21], [-6.35, 6.42, 23.03], [-9.53, 4.59, 23.56], [-9.5, 0.11, 24.05], [-9.61, 6.2, 37.64], [-3.36, 1.44, 37.1], [-1.07, 0.49, 36.96], [-10.56, 1.41, 36.38], [-11.41, 7.1, 36.3], [-1.28, 2.61, 35.49], [-9.1, 8.08, 35.82], [-2.94, 0.51, 34.98], [-11.66, 0.43, 34.54], [-1.27, 6.9, 33.93], [-10.74, 6.15, 33.94], [-8.55, 6.9, 33.14], [-1.72, 1.26, 33.06], [-11.02, 8.29, 32.33], [-11.01, 2.25, 32.33], [-0.9, 6.05, 31.74], [-9.72, 6.07, 31.28], [-3.23, 1.26, 30.69], [-0.96, 0.43, 30.69], [-10.46, 1.28, 30.0], [-11.45, 6.95, 29.86], [-1.2, 2.61, 29.02], [-9.05, 7.87, 29.08], [-2.84, 0.4, 28.47], [-11.74, 0.38, 28.15], [-1.35, 6.9, 27.63], [-10.67, 5.94, 27.2], [-8.42, 6.88, 26.75], [-1.69, 1.17, 26.54], [-11.01, 8.07, 26.1], [-11.19, 2.14, 26.16], [-0.91, 6.28, 25.41], [-5.7, 0.54, 37.64], [-11.19, 4.27, 37.1], [-8.9, 3.32, 36.96], [-6.65, 4.24, 36.38], [-7.5, 1.44, 36.3], [-9.11, 5.44, 35.49], [-5.19, 2.42, 35.82], [-10.76, 3.34, 34.98], [-7.74, 3.26, 34.54], [-9.09, 1.24, 33.93], [-6.83, 0.49, 33.94], [-4.64, 1.24, 33.14], [-9.54, 4.09, 33.06], [-7.11, 2.63, 32.33], [-7.1, 5.08, 32.33], [-8.72, 0.39, 31.74], [-5.81, 0.42, 31.28], [-11.05, 4.09, 30.69], [-8.78, 3.26, 30.69], [-6.56, 4.07, 30.0], [-7.57, 1.26, 29.84], [-9.08, 5.39, 29.07], [-5.1, 2.23, 29.14], [-10.63, 3.25, 28.5], [-7.76, 3.21, 28.06], [-9.16, 1.24, 27.52], [-6.71, 0.34, 27.32], [-4.49, 1.28, 26.73], [-9.5, 3.95, 26.57], [-7.08, 2.35, 25.84], [-7.13, 4.93, 26.04], [-8.53, 0.3, 25.46], [-1.79, 3.37, 37.64], [-7.27, 7.09, 37.1], [-4.98, 6.14, 36.96], [-2.74, 7.07, 36.38], [-3.59, 4.27, 36.3], [-5.19, 8.26, 35.49], [-1.27, 5.25, 35.82], [-6.85, 6.17, 34.98], [-3.83, 6.09, 34.54], [-5.18, 4.07, 33.93], [-2.92, 3.32, 33.94], [-0.73, 4.07, 33.14], [-5.63, 6.92, 33.06], [-3.19, 5.46, 32.33], [-3.19, 7.91, 32.33], [-4.81, 3.22, 31.74], [-1.9, 3.24, 31.28], [-7.14, 6.92, 30.69], [-4.87, 6.09, 30.69], [-2.64, 6.94, 30.05], [-3.63, 4.12, 29.86], [-5.12, 8.27, 29.09], [-1.21, 5.06, 29.12], [-6.78, 6.02, 28.51], [-3.82, 6.14, 28.12], [-5.21, 4.1, 27.59], [-2.82, 3.22, 27.28], [-0.63, 4.17, 26.6], [-5.58, 6.8, 26.66], [-3.12, 5.54, 25.97], [-3.41, 7.94, 25.64], [-4.92, 3.19, 25.55]], "largest_force_eV_per_A": 0.033}, "run_times": ["structure search with the learned potential PET-MAD and D3 (216 atoms): 399 s on 16 vCPUs (AMD EPYC).", "r²SCAN+rVV10 potentials and edges of a bulk crystal in our DFT code (20 atoms): 8 s on 16 vCPUs (AMD EPYC).", "HSE06 band edges of a bulk crystal in our DFT code (20 atoms): 29 s on 60 vCPUs (AMD EPYC).", "r²SCAN+rVV10 relaxation of a slab in our DFT code, 3 runs (96 to 216 atoms): 88 to 638 s each on 16 vCPUs (AMD EPYC, Intel Xeon).", "r²SCAN+rVV10 single point of a slab in our DFT code (216 atoms): 314 s on 60 vCPUs (Intel Xeon).", "r²SCAN+rVV10 single point of a slab in our DFT code, 2 runs (96 to 120 atoms): 131 to 178 s each on 16 vCPUs (AMD EPYC)."]}